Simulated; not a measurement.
{"series": "Interstitial F at the prismatic ⟨a⟩ edge dislocation in hcp elements", "what_changes": "the host", "about": "These values are gathered from the members' own records, and the series may have further members that aren't given here. A pair of members is compared in the methods that have both. The methods disagree on it if two put it in opposite orders, each by more than any stated margin, and it's otherwise too close to tell if one is within that margin. Signs are counted likewise. A percentage is null where the mean size is within the margin. Agreement between methods doesn't show that they're right.", "quantities": [{"quantity": "the binding energy at the best place found, in eV (positive for attraction)", "methods_and_checks": ["Plane-wave PAW DFT, on periodic arrays of dislocations 1 to 4 nm apart. PBEsol relaxed the structures, or RPBE those of Fe, Co and Ni, and the other methods are single points. This kind of calculation narrowly missed its check against measurements. r²SCAN gave 9 of 13 bindings within a factor of 1.5 (median error 18%), while H in Al, N in Fe, O in Ta and Ag in Al were 36 to 70% too weak. Differences between like cases had 13 of 16 signs right, but a median error of 53%, where 50% was allowed. That covers only the hosts Al, Fe, Ni, Cu, Ag, Ta and W."], "members": [{"member": "Ti"}, {"member": "Co", "note": "Its record lists doubts."}, {"member": "Zr", "r²SCAN": 0.15}, {"member": "Ru"}]}]}